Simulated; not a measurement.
{"property": "how strain changes a point defect's energies", "host": "zircon-type HfSiO4", "formula": "HfSiO4", "defect": "F on a site of O paired with La on a site of Hf", "symbol": "F_O–La_Hf", "method": "Plane-wave PAW DFT, in a supercell of 180 sites with one k-point away from Γ, Gaussian smearing of 0.01 eV and no symmetry, at 0 K and without vibrations, dispersion or spin–orbit coupling. Each charge starts from its own lowest site, structure and spin, which a search of many sites, rebonded shapes and random moves had found in r²SCAN and HSE06, without strain and with an older build. HSE06 relaxed the atoms to 0.005 eV/Å without strain, and to 0.01 at each strain of the series. DD-r²SCAN, r²SCAN and HSEsol each moved the atoms again, without strain. Each method has its own lattice and elastic constants, and its cutoff's middle is 510 eV in HSE06, 570 eV in DD-r²SCAN, 570 eV in r²SCAN and 570 eV in HSEsol. DD-r²SCAN is a dielectric-dependent global hybrid on r²SCAN, whose 26.9% of exact exchange is the inverse of r²SCAN's optical permittivity. Each relaxed cell was searched for lower electronic states, with an open shell's net spin held. A strained one starts from the unstrained structure and magnetic order, so another form may come lower under strain. Dipoles come from the stress less the perfect supercell's, averaged over the defect's own symmetry. Charged formation energies have Kumagai and Oba's correction, with r²SCAN's static permittivity and its slope in the strain. Their dipoles take the band edge's own slope, in place of the program's estimated offset.", "known_error": "Against measurements, and as a share of their mean size, HSE06 missed the volumes of 12 dopants in Si, Ge, GaAs and diamond by 20% on average, the pressure shifts of 16 levels in Si, Ge, GaAs and InP by 19%, and the traceless dipoles of 6 defects in Si and diamond by 26%, with every clear sign right. Most of those levels' shifts are largely the band's own. No other host was checked, and so no oxide or nitride.", "definitions": "Strain and stress are positive in tension. The conventional cell's a lies along x and its b in the plane of x and y, and tensors are listed as xx, yy, zz, yz, xz and xy. The elastic dipole is minus the formation energy's slope in the strain, with the atoms' chemical potentials fixed. The relaxation volume is that energy's slope in the pressure, where 1 Å³ is 6.24 meV/GPa. It's the crystal's change of volume at a fixed number of sites. An atom's listed neighbours are only its nearest, and may leave out bonds that are over about a tenth longer. A charged defect's values depend on where its electrons go, and have the Fermi level tied to the valence band's top unless they name the conduction band. Where a strain splits either edge, dipoles and slopes take its mean, while the series takes the highest valence state and the lowest conduction one. Under biaxial strain the crystal is a film on the named plane with a free face, and under uniaxial stress a bar along the named direction with free sides, both by linear elasticity. Slopes are for the printed orientation under each equivalent plane or direction. The series takes at each sign the one that lowers the energy most, as if the defect could turn. Each charge is oriented and turned by itself, so the difference of two charges' printed slopes needn't be a level's. The values hold only for the printed form and its copies under the host's symmetry. Any form on an unlike site or along an unlike bond wasn't strained, though it can lie close in energy and have slopes of the other sign.", "notes": ["By the search it can also take the charge -2, at which it wasn't strained.", "All the methods share a supercell and k-point that needn't have the host's symmetry. Where an unpaired electron has nearly equal orbitals to choose from, that can pick one or turn the dipole.", "r²SCAN has no value for the charge +1, since an atom moved 0.46 Å from HSE06's structure."], "host_crystal": {"space_group": "I4_1/amd", "a_b_c_Å": {"HSE06": [6.591, 6.591, 5.958], "DD-r²SCAN": [6.552, 6.552, 5.937], "r²SCAN": [6.581, 6.581, 5.971], "HSEsol": [6.547, 6.547, 5.927]}, "volume_per_atom_Å3": {"HSE06": 10.78, "DD-r²SCAN": 10.62, "r²SCAN": 10.78, "HSEsol": 10.58}, "bulk_modulus_GPa": {"HSE06": 231, "DD-r²SCAN": 248, "r²SCAN": 235, "HSEsol": 244}, "elastic_constants_in_HSE06_GPa": {"C11": 438, "C12": 66, "C13": 155, "C33": 507, "C44": 116, "C66": 53}, "band_gap_eV": {"HSE06": 7.24, "DD-r²SCAN": 8.67, "r²SCAN": 5.99, "HSEsol": 7.25}, "gap_under_pressure_meV_per_GPa": {"HSE06": 24.6, "DD-r²SCAN": 24.3, "r²SCAN": 24.8, "HSEsol": 22.5}, "dipole_to_add_per_unit_charge_for_the_conduction_band_in_HSE06_eV": [5.8, 5.8, 5.3, 0.0, 0.0, 0.0]}, "states": [{"charge": 1, "net_spin_μB": 1, "structure_in_HSE06": {"point_group_within_0.04_Å": "1", "in_words": "One La has 7 O at 2.24 to 2.46 Å, 1 F at 2.40 Å and 2 Si at 3.03 to 3.08 Å, and lies on a site of Hf, which in the perfect crystal has 8 neighbours at a mean 2.19 Å. One F has 1 Si at 1.64 Å, and lies 0.22 Å from a site of O, which in the perfect crystal has 3 neighbours at a mean 2.00 Å. The host's other largest moves are O by 0.55 Å and O by 0.40 Å. The largest moments, in μB, are 0.51 on O and 0.32 on O.", "nearest_atoms_Å": ["La -0.04 1.16 0.29", "F 0.04 -1.17 -0.29", "Si 0.02 -2.45 -1.31", "O 0.01 3.37 -0.09", "O 2.25 1.07 0.66", "O -0.01 2.36 2.37", "O -2.45 1.09 0.59", "O -1.25 1.05 -1.82", "O -0.02 -0.22 2.31", "O 1.29 1.07 -1.77", "Si 0.01 1.06 3.32", "Si 0.05 1.07 -2.79", "O -4.81 0.83 1.06", "O -6.53 -0.09 2.19"]}, "Bader_charges_and_volumes_in_HSE06": "La +2.27 e and 15.8 Å³; F -0.88 e and 11.7 Å³; the perfect host's Hf +2.85 e and 9.4 Å³; the perfect host's O -1.54 e and 13.1 Å³; the perfect host's Si +3.30 e and 2.8 Å³", "elastic_dipole_eV": {"HSE06": [22.0, 27.2, 33.5, -0.9, 0.2, -1.2], "DD-r²SCAN": [24.4, 28.4, 35.3, -1.0, -0.1, -1.1], "HSEsol": [22.4, 27.6, 33.3, -1.0, 0.4, -1.2]}, "relaxation_volume_Å3": {"HSE06": 18.4, "DD-r²SCAN": 18.3, "HSEsol": 17.6}, "relaxation_volume_with_the_Fermi_level_at_the_conduction_band_Å3": {"HSE06": 22.4, "DD-r²SCAN": 22.2, "HSEsol": 21.2}, "slopes_of_the_formation_energy": {"meV_per_%_of_biaxial_strain": {"(0 0 1)": {"HSE06": -288, "DD-r²SCAN": -312, "HSEsol": -296}}, "meV_per_%_of_strain_under_uniaxial_stress": {"[1 0 0]": {"HSE06": -110, "DD-r²SCAN": -127, "HSEsol": -112}, "[0 1 0]": {"HSE06": -164, "DD-r²SCAN": -169, "HSEsol": -167}}}}, {"charge": 0, "net_spin_μB": 0, "structure_in_HSE06": {"point_group_within_0.1_Å": "m", "in_words": "One La has 7 O at 2.25 to 2.47 Å, 1 F at 2.41 Å and 2 Si at 3.04 to 3.05 Å, and lies on a site of Hf, which in the perfect crystal has 8 neighbours at a mean 2.19 Å. One F has 1 Si at 1.64 Å, and lies 0.22 Å from a site of O, which in the perfect crystal has 3 neighbours at a mean 2.00 Å.", "nearest_atoms_Å": ["La -0.01 1.17 0.28", "F 0.01 -1.17 -0.28", "Si 0.00 -2.46 -1.30", "O -0.01 3.39 -0.08", "O 2.27 1.05 0.65", "O -2.28 1.04 0.65", "O -0.01 2.37 2.37", "O 1.28 1.06 -1.80", "O -1.29 1.06 -1.80", "O -0.01 -0.22 2.31", "Si -0.01 1.06 3.31", "Si 0.00 1.07 -2.77"]}, "Bader_charges_and_volumes_in_HSE06": "La +2.27 e and 15.6 Å³; F -0.88 e and 11.7 Å³", "elastic_dipole_eV": {"HSE06": [23.1, 25.6, 27.8, -1.1, 0.0, 0.0], "DD-r²SCAN": [24.9, 27.3, 29.1, -1.1, 0.0, 0.0], "r²SCAN": [23.8, 26.2, 28.0, -1.1, 0.0, 0.0], "HSEsol": [23.8, 26.1, 27.6, -1.1, 0.0, 0.0]}, "relaxation_volume_Å3": {"HSE06": 17.4, "DD-r²SCAN": 17.3, "r²SCAN": 17.5, "HSEsol": 16.8}, "slopes_of_the_formation_energy": {"meV_per_%_of_biaxial_strain": {"(0 0 1)": {"HSE06": -317, "DD-r²SCAN": -344, "r²SCAN": -326, "HSEsol": -330}}, "meV_per_%_of_strain_under_uniaxial_stress": {"[1 0 0]": {"HSE06": -137, "DD-r²SCAN": -150, "r²SCAN": -142, "HSEsol": -143}, "[0 1 0]": {"HSE06": -164, "DD-r²SCAN": -176, "r²SCAN": -168, "HSEsol": -168}}}}], "levels": [{"transition": "(+1/0)", "above_the_valence_band_eV": {"HSE06": 0.29, "DD-r²SCAN": 0.94, "HSEsol": 0.25}, "growth_of_its_distance_from_the_valence_band_meV_per_GPa": {"HSE06": -6, "DD-r²SCAN": -7, "HSEsol": -5}, "growth_of_its_distance_from_the_conduction_band_meV_per_GPa": {"HSE06": 31, "DD-r²SCAN": 31, "HSEsol": 28}}], "agreement_of_the_methods": "Each of the defect's volumes and slopes has 3 to 4 methods. Of the 11 that aren't close to zero, they agree on every sign, and their range is a median 8% of the largest size. They agree on the order of the charges' volumes.", "series_in_HSE06": {"hydrostatic_pressure": {"volume_change_%": [-1.5, 0.0, 1.5], "pressure_GPa": [3.61, 0.0, -3.33], "band_gap_eV": [7.323, 7.238, 7.152], "charge_+1": {"change_in_formation_energy_meV": [400, 0, -393], "the_same_at_the_conduction_band_meV": [485, 0, -480], "mean_distance_from_La_to_its_7_nearest_O_Å": [2.378, 2.391, 2.404], "mean_distance_from_F_to_its_1_nearest_Si_Å": [1.638, 1.643, 1.648]}, "charge_0": {"change_in_formation_energy_meV": [381, 0, -372], "mean_distance_from_La_to_its_7_nearest_O_Å": [2.364, 2.376, 2.388], "mean_distance_from_F_to_its_1_nearest_Si_Å": [1.637, 1.642, 1.646]}, "(+1/0)_above_the_valence_band_eV": [0.268, 0.287, 0.308]}, "biaxial_strain_on_(0 0 1)": {"strain_%": [-2.0, -1.0, 0.0, 1.0, 2.0], "stress_GPa": [-9.11, -4.33, 0.0, 3.88, 7.31], "volume_change_per_unit_strain": 1.39, "band_gap_eV": [7.374, 7.32, 7.238, 7.15, 7.062], "rise_of_the_valence_top_beyond_its_mean_slope_meV": [-2, 1, 0, 5, 11], "charge_+1": {"change_in_formation_energy_meV": [601, 297, 0, -274, -528], "the_same_at_the_conduction_band_meV": [737, 379, 0, -363, -704], "mean_distance_from_La_to_its_7_nearest_O_Å": [2.376, 2.383, 2.391, 2.398, 2.407], "mean_distance_from_F_to_its_1_nearest_Si_Å": [1.628, 1.636, 1.643, 1.649, 1.655]}, "charge_0": {"change_in_formation_energy_meV": [672, 327, 0, -306, -589], "mean_distance_from_La_to_its_7_nearest_O_Å": [2.362, 2.369, 2.376, 2.383, 2.39], "mean_distance_from_F_to_its_1_nearest_Si_Å": [1.627, 1.634, 1.642, 1.648, 1.653]}, "(+1/0)_above_the_valence_band_eV": [0.358, 0.317, 0.287, 0.256, 0.226]}, "uniaxial_stress_along_[1 0 0]_unless_another_is_named": {"strain_%": [-1.0, 0.0, 1.0], "stress_GPa": [-4.05, 0.0, 3.74], "volume_change_per_unit_strain": 0.66, "band_gap_eV": [7.277, 7.238, 7.197], "charge_+1": {"direction": ["[1 0 0]", null, "[0 1 0]"], "change_in_formation_energy_meV": [111, 0, -161], "the_same_at_the_conduction_band_meV": [150, 0, -202], "mean_distance_from_La_to_its_7_nearest_O_Å": [2.385, 2.391, 2.392], "mean_distance_from_F_to_its_1_nearest_Si_Å": [1.64, 1.643, 1.646]}, "charge_0": {"direction": ["[1 0 0]", null, "[0 1 0]"], "change_in_formation_energy_meV": [141, 0, -160], "mean_distance_from_La_to_its_7_nearest_O_Å": [2.371, 2.376, 2.377], "mean_distance_from_F_to_its_1_nearest_Si_Å": [1.638, 1.642, 1.644]}, "(+1/0)_above_the_valence_band_eV": [0.317, 0.287, 0.289]}}, "run_times": ["HSE06 relaxation and search for lower states of the perfect supercell, in the DFT code (180 atoms): 38 s on one H200.", "HSE06 relaxation and search for lower states, in the DFT code, 2 runs (180 atoms): 50 s each on one H100.", "HSE06 relaxations and searches for lower states under strain of the perfect supercell, in the DFT code, 4 runs (180 atoms): 69 to 143 s each on one H200.", "HSE06 relaxations and searches for lower states under strain, in the DFT code, 2 runs (180 atoms): 292 to 297 s each on one H100.", "DD-r²SCAN relaxation and search for lower states of the perfect supercell, in the DFT code (180 atoms): 55 s on one H200.", "DD-r²SCAN relaxation and search for lower states, in the DFT code, 2 runs (180 atoms): 72 to 74 s each on one H100.", "r²SCAN relaxation and search for lower states of the perfect supercell, in the DFT code (180 atoms): 201 s on 16 vCPUs (AMD EPYC).", "r²SCAN relaxation and search for lower states, in the DFT code, 2 runs (180 atoms): 240 to 744 s each on 16 vCPUs (Intel Xeon 6975P-C).", "HSEsol relaxation and search for lower states of the perfect supercell, in the DFT code (180 atoms): 69 s on one H100.", "HSEsol relaxation and search for lower states, in the DFT code, 2 runs (180 atoms): 66 to 99 s each on one H100."]}